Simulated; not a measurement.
{"reaction": "Hf(CH3O)(MeCp)2(CH3) + cyclo[NHSiH2NHSiH2] → Hf(NHSiH2NHSiH2(cyclo[C(CH3)CHCHCHCH]))(CH3O)(MeCp)(CH3)", "site": "cyclo[NHSiH2NHSiH2] stands for a silazane ring of two Si. The surface is silicon nitride.", "what": "Exchange, which opens the ring. It breaks Hf–C and Si–N, and makes Hf–N and Si–C.", "abbreviations": {"MeCp": "methylcyclopentadienyl, C6H7"}, "about": "In area-selective deposition, unwanted growth often starts at a few sites or flaws of the surface that should stay bare. This is one first reaction at such a site, of a precursor, a fragment of one, an inhibitor, a co-reactant or a by-product. The second reactant is a small molecule that stands for one site of a surface, and its other groups only cap the bonds that would go on into the solid. It's free in the gas, so it lacks the solid's stiffness, crowding and neighbouring sites, and a cap that bends round and binds can set a value or a trend. Each molecule is taken as a monomer, though some dimerise, as many of Al's do. The entropies and rates are those of two free molecules, so they don't give a chance of sticking to a surface. The reaction was listed by rule, so the same pair may react faster in another way, and its molecules may never have been made. A complex may be held by a cap, and needn't be the lowest. Formulas show which atoms were joined at the start, and no multiple bonds.", "method": {"program": "PySCF 2.15.1, in Gaussian basis sets with density fitting. Elements beyond Kr have scalar-relativistic core potentials, and lighter ones no relativity.", "search": "The learned potential OrbMol-v2 searched each molecule's shapes, conformers and spins. It sought the path from random guesses with the bonds half made, and by drawing the free molecules together, and followed each saddle down on both sides. Isomers of one complex are taken to interconvert freely.", "structures": "The lowest few forms of each molecule and the lowest path's saddles were relaxed in ωB97X-D3(BJ), in def2-TZVP with def2-SVP on C and H. So were that path's intermediates, and the reactants' complex and the deepest one where the potential binds them by over 34 kJ/mol, in one whole spin. That functional also gave the harmonic vibrations (by finite differences), the dipoles, the Mayer bond orders and the Hirshfeld charges, whose free atoms are spherical, spin-restricted Hartree–Fock ones.", "energies": "Single points on those structures in def2-TZVPD, with no counterpoise correction. ωB97M-V is the main method, and each molecule has the spin that is lowest in it. Open shells are unrestricted, and so is a singlet saddle, pair's complex or molecule with a partly filled d shell, where ωB97X-D3(BJ) finds that lower. Those states were tested for stability only in that functional, from which the others start. The d⁰ molecules of Cr, Ru and Os were tested too, unless a doubt says otherwise, but are taken as open shells only where all four functionals prefer that by 8 kJ/mol or more, since exact exchange favours it. Other singlet molecules are restricted and untested. r²SCAN has no exact exchange, and usually puts barriers too low. Spin–orbit coupling is left out, but for the levels of free O, OH and halogen atoms, which are from separate first-order PBE0 runs in our DFT code.", "thermal_terms": "Ideal gases at 1 bar, of rigid rotors with unscaled harmonic vibrations, each in one conformer. The entropy of modes under about 100 cm⁻¹ is damped by Grimme's formula. All the methods share these terms.", "rates": "Transition-state theory from the free reactants over each saddle, with Eckart's tunnelling. That is in series with their meeting, as hard spheres 5 Å across, and with the products' parting, by detailed balance with such a meeting (or for a single product, with its falling apart at kT/h). They're forward rates, in the limit of high pressure, with any complex in a steady state. An error of 10 kJ/mol changes one eightfold at 300 °C. The shared entropies' error can be tenfold too, and isn't in the spread."}, "known_errors": ["Against measurements on small molecules, ωB97M-V missed three of our five marks. Its reaction enthalpies are off by 7 kJ/mol on average (8%) in 27 cases with no transition metal, which passed, and by 20 (24%) in 14 with one, which missed. Its 16 rates of abstraction are off threefold on average, which passed. Its 12 other rates are off twentyfold, and their changes between like cases by 106%, which missed. The worst are its only two of transition metals: Ti(NMe2)4 with NH3 is ten million times too slow, for no known reason, and Fe(CO)4 with H2, which changes spin, 20,000 times too fast. Its 20 activation energies are off by 7 kJ/mol (42%), which missed. In that order CCSD(T), which lacks that Ti case, is off by 6%, 16%, elevenfold, eightfold and 21%. Four more cases have no calculated rate. Nearly all the rates are of silanes and germanes, and none is of Mo, W, Ru, Rh or Ir, nor of an exchange between centres, a silylation, an addition to an oxo or a transfer of O.", "In 47 random cases with a rate, most of them small, a separate search from other random starts gave one over ten times higher in 1 (2%), by 300,000 times, and over ten times lower in 2.", "DFT refines only the potential's lowest saddle for a stage, unless that fails. ", "No site's model was checked against a measurement on a surface. So a small difference between two sites may be chance."], "molecules": {"Hf(CH3O)(MeCp)2(CH3)": {"spin": "singlet", "reacting_bonds": ["Hf–C 2.50 Å, order 0.37; summed over that group's 5 donor atoms, 1.63"], "charges_e": ["Hf +0.56"], "dipole_D": 1.67, "symmetry_number": 1}, "cyclo[NHSiH2NHSiH2]": {"spin": "singlet", "reacting_bonds": ["Si–N 1.73 Å, order 1.05"], "charges_e": ["Si +0.42"], "dipole_D": 0.0, "symmetry_number": 4}, "Hf(NHSiH2NHSiH2(cyclo[C(CH3)CHCHCHCH]))(CH3O)(MeCp)(CH3)": {"spin": "singlet", "reacting_bonds": ["Hf–N 2.11 Å, order 0.89", "Si–C 1.93 Å, order 0.83"], "charges_e": ["Hf +0.64", "Si +0.36"], "dipole_D": 2.18, "symmetry_number": 1}}, "the_parted_bond_in_the_product": "Hf–C 5.24 Å, order 0.00", "reaction_enthalpy_at_298_K_kJ_mol": {"ωB97M-V": 1.6, "PW6B95-D3(BJ)": 18.0, "PBE0-D3(BJ)": -1.1, "r²SCAN-D4": 0.3, "range": "19.1 kJ/mol, of values near zero", "signs": "too near zero to tell"}, "of_which_zero_point_kJ_mol": 2.0, "reaction_entropy_at_298_K_J_mol_K": -171.3, "ωB97M-V_reaction_free_energy_at_1_bar_kJ_mol": {"100 °C": 66.8, "200 °C": 85.5, "300 °C": 104.3, "400 °C": 123.0}, "paths": [{"whole_spin": "singlet", "tries": 184, "path": "The lowest found. A lower one may exist.", "stages": [{"saddle_between": "the reactants' complex and the product, by descents on the potential, whose saddle is like this one", "imaginary_mode_cm-1": "82i", "enthalpy_over_the_free_reactants_at_298_K_kJ_mol": {"ωB97M-V": 88.9, "PW6B95-D3(BJ)": 77.7, "PBE0-D3(BJ)": 71.1, "r²SCAN-D4": 75.3, "range": "17.8 kJ/mol, 23% of their mean size", "signs": "agree"}, "of_which_zero_point_kJ_mol": 6.8, "entropy_at_298_K_J_mol_K": -201.1, "parting": ["Hf–C 2.93 Å, order 0.22; summed over that group's 5 donor atoms, 0.30", "Si–N 1.90 Å, order 0.74"], "forming": ["Hf–N 2.23 Å, order 0.53", "Si–C 2.21 Å, order 0.53"], "other_bonds_between_the_two": ["Hf–Si 2.98 Å, order 0.20", "Hf–H 2.20 Å, order 0.21", "C–Si 2.57 Å, order 0.21"], "charge_on_the_first_reactants_atoms_e": 0.07, "structure_Å": "Hf 0.00 0.00 0.00; C 0.43 -2.23 -0.04; H 1.05 -2.63 0.79; H 0.90 -2.57 -0.98; H -0.55 -2.75 0.03; C 3.81 -1.20 -1.72; H 4.17 -0.96 -2.73; H 2.98 -1.92 -1.82; H 4.63 -1.69 -1.18; C 3.37 0.05 -0.98; C 3.99 1.35 -1.13; H 4.48 1.70 -2.04; C 3.86 2.05 0.07; H 4.18 3.08 0.26; C 3.21 1.20 1.01; H 2.98 1.47 2.04; C 2.90 -0.01 0.39; H 2.55 -0.93 0.87; C -3.14 -0.65 1.40; H -3.74 0.04 0.79; H -3.71 -0.88 2.31; H -3.02 -1.58 0.83; C -1.81 -0.04 1.74; C -0.70 -0.73 2.31; H -0.67 -1.79 2.55; C 0.36 0.20 2.50; H 1.34 -0.03 2.91; C -0.09 1.46 2.04; H 0.49 2.38 2.04; C -1.42 1.31 1.58; H -2.04 2.10 1.14; C -2.66 0.26 -1.91; H -3.24 1.08 -1.45; H -3.28 -0.65 -1.90; H -2.46 0.53 -2.96; O -1.46 0.04 -1.23; N 0.87 2.00 -3.25; H 0.83 2.04 -4.25; Si 1.75 0.82 -2.27; H 2.60 0.31 -3.40; H 0.92 -0.41 -1.96; N 0.97 1.81 -0.86; H 1.64 2.23 -0.22; Si 0.18 2.90 -1.98; H 0.65 4.30 -1.81; H -1.30 2.92 -1.87"}]}], "rates": {"°C": [100, 200, 300, 400], "log10_rate_constant_cm3_per_molecule_and_s": {"ωB97M-V": [-29.4, -26.7, -24.8, -23.5], "PW6B95-D3(BJ)": [-27.9, -25.4, -23.8, -22.7], "PBE0-D3(BJ)": [-26.9, -24.7, -23.2, -22.2], "r²SCAN-D4": [-27.5, -25.2, -23.6, -22.5], "range": [2.5, 2.0, 1.6, 1.3]}, "ωB97M-V_log10_chance_per_collision": [-19.8, -17.1, -15.3, -14.1], "ωB97M-V_limited_at_300_°C_by": "a saddle", "ωB97M-V_tunnelling_factor_at_the_highest_saddle": [1.0, 1.0, 1.0, 1.0]}, "doubts": ["Some of these results are doubtful; see the notes after them."], "notes_on_the_results": {"doubts": ["In the product the new group has bent back and binds the metal again (Hf–N 2.47 Å, order 0.28), which lowers its enthalpy and entropy. A surface may not allow that, unless it's by a neighbouring group of the site itself.", "The highest saddle is also held by another of the model's groups (Hf–H 2.20 Å, order 0.21). Unless that is a neighbouring group of the site itself, a surface may not offer it, so the saddle may lie too low.", "cyclo[NHSiH2NHSiH2] has an imaginary mode, of 164i cm⁻¹, which is counted as real. A lower structure may lie near.", "On the potential the singlet saddle's descent towards the reactants stops in a strained form, about 43 kJ/mol over them. The way between the two wasn't sought, so the barrier may be higher."]}, "run_times": ["search over shapes, conformers and spins, with the learned potential OrbMol-v2, 2 runs (36 to 46 atoms): 297 to 545 s each on 16 vCPUs (AMD EPYC).", "ωB97X-D3(BJ) relaxations and vibrations, and single points in four functionals, in PySCF (36 atoms): 8,254 s on 16 vCPUs (AMD EPYC).", "search over shapes, conformers and spins, with the learned potential OrbMol-v2 (10 atoms): 28 s on 4 vCPUs (AMD EPYC).", "ωB97X-D3(BJ) relaxations and vibrations, and single points in four functionals, in PySCF (10 atoms): 187 s on 8 vCPUs (AMD EPYC).", "ωB97X-D3(BJ) relaxations and vibrations, and single points in four functionals, in PySCF (46 atoms): 14,462 s on 32 vCPUs (AMD EPYC).", "search for a reaction's path, with the learned potential OrbMol-v2 (46 atoms): 5,547 s on 16 vCPUs (AMD EPYC).", "ωB97X-D3(BJ) saddle search and vibrations, and single points in four functionals, in PySCF (46 atoms): 24,542 s on 32 vCPUs (AMD EPYC).", "search for a reaction's path, with the learned potential OrbMol-v2 (46 atoms): 2,885 s on 32 vCPUs (AMD EPYC)."]}